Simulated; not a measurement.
{"series": "Single impacts of Ar at 25 eV on fluorinated monoclinic HfO₂(-111), with 18.3 F per nm², after adding 3.1 HF per nm², along the normal", "what_changes": "the aim", "about": "These values are gathered from the members' own records, and the series may have further members that aren't given here. A pair of members is compared in the methods that have both. The methods disagree on it if two put it in opposite orders, each by more than any stated margin, and it's otherwise too close to tell if one is within that margin. Signs are counted likewise. A percentage is null where the mean size is within the margin. Agreement between methods doesn't show that they're right.", "quantities": [{"quantity": "the share of its energy that the projectile takes away, in %", "methods_and_checks": ["Each value is from one trajectory of a neutral atom into a slab at rest, by Born–Oppenheimer dynamics in VASP in the functional that is named. It hasn't been checked against measurements. The periodic cells are small, which can change what leaves and the damage. Such cells were tested against much larger ones with Ar, on a learned potential. Where either cell lost an atom off its top, both lost as many in about 70%. The counts of broken bonds differed by 28% of their mean. Bonds are judged by distance."], "members": [{"member": "a point 0.1 Å from the highest Hf atom", "note": "In r²SCAN: The Ar is reflected, and keeps 5.48 eV (21.9% of its energy). Nothing else leaves within 318 fs. Once relaxed, atoms of the slab that have moved by over 1 Å: 4 F and 1 H (the deepest began 2.3 Å beneath the host's top), of which 1 took a like atom's place (1 with no change of bonds, as when a group turns). The furthest move is 7.06 Å. Bonds between its remaining atoms that are broken: 2 Hf–F and 1 O–H. New ones: 1 Hf–F and 1 F–H (0.95 to 2.36 Å). Its own record lists a doubt.", "r²SCAN": 21.9, "PBEsol": 24.0, "RPBE": 23.0}, {"member": "point 1 of an evenly scattered sequence", "note": "In r²SCAN: The Ar is reflected, and keeps 2.07 eV (8.3% of its energy). Nothing else leaves within 426 fs. Once relaxed, atoms of the slab that have moved by over 1 Å: 2 F (the deepest began 4.0 Å beneath the host's top). The furthest move is 2.24 Å. Bonds between its remaining atoms that are broken: none. New ones: 1 Hf–F (2.31 Å). That is only a rearrangement, within 0.2 eV of the untouched slab's energy. Its own record lists a doubt.", "r²SCAN": 8.3}]}, {"quantity": "the projectile's greatest depth beneath the host's highest atom, in Å", "methods_and_checks": ["Each value is from one trajectory of a neutral atom into a slab at rest, by Born–Oppenheimer dynamics in VASP in the functional that is named. It hasn't been checked against measurements."], "members": [{"member": "a point 0.1 Å from the highest Hf atom", "note": "Its own record lists a doubt.", "r²SCAN": -1.6, "PBEsol": -1.58, "RPBE": -1.6}, {"member": "point 1 of an evenly scattered sequence", "note": "Its own record lists a doubt.", "r²SCAN": 3.62}]}, {"quantity": "the greatest kinetic energy of any of the slab's atoms, in eV", "methods_and_checks": ["Each value is from one trajectory of a neutral atom into a slab at rest, by Born–Oppenheimer dynamics in VASP in the functional that is named. It hasn't been checked against measurements."], "members": [{"member": "a point 0.1 Å from the highest Hf atom", "note": "Its own record lists a doubt.", "r²SCAN": 13.02, "PBEsol": 12.21, "RPBE": 12.12}, {"member": "point 1 of an evenly scattered sequence", "note": "Its own record lists a doubt.", "r²SCAN": 13.66}]}, {"quantity": "the potential energy at the step with the greatest force on the projectile, in eV", "methods_and_checks": ["Single points in VASP on structures from one r²SCAN trajectory for each member, counted from the slab at rest and the projectile far away. All the methods share those structures, and what an impact leaves is partly chance, so their agreement doesn't make a jump between members a trend. No such energy has been checked against a measurement."], "members": [{"member": "a point 0.1 Å from the highest Hf atom", "note": "Its own record lists a doubt.", "r²SCAN": 6.99, "r²SCAN+rVV10": 6.92, "PBEsol": 6.6, "RPBE": 7.31}, {"member": "point 1 of an evenly scattered sequence", "note": "Its own record lists a doubt.", "r²SCAN": 9.07, "r²SCAN+rVV10": 8.83, "PBEsol": 8.55, "RPBE": 9.93}], "agreement": {"margin": 0.2, "all methods": {"on_each_member's_sign": {"agree": 2, "disagree": 0}, "on_each_pair's_order": {"agree": 1, "disagree": 0}}, "r²SCAN+rVV10 against r²SCAN": {"on_each_member's_sign": {"agree": 2, "disagree": 0}, "on_each_pair's_order": {"agree": 1, "disagree": 0}, "mean_difference": -0.155, "mean_absolute_difference_as_percent_of_the_mean_size": 1.9, "mean_absolute_difference_in_changes_between_members_as_percent_of_their_mean_size": 8.2}, "PBEsol against r²SCAN": {"on_each_member's_sign": {"agree": 2, "disagree": 0}, "on_each_pair's_order": {"agree": 1, "disagree": 0}, "mean_difference": -0.455, "mean_absolute_difference_as_percent_of_the_mean_size": 5.7, "mean_absolute_difference_in_changes_between_members_as_percent_of_their_mean_size": 6.2}, "RPBE against r²SCAN": {"on_each_member's_sign": {"agree": 2, "disagree": 0}, "on_each_pair's_order": {"agree": 1, "disagree": 0}, "mean_difference": 0.59, "mean_absolute_difference_as_percent_of_the_mean_size": 7.3, "mean_absolute_difference_in_changes_between_members_as_percent_of_their_mean_size": 26.0}}}, {"quantity": "the lasting energy of the relaxed slab and of all that left it, in eV", "methods_and_checks": ["Single points in VASP on structures from one r²SCAN trajectory for each member, counted from the slab at rest and the projectile far away. All the methods share those structures, and what an impact leaves is partly chance, so their agreement doesn't make a jump between members a trend. No such energy has been checked against a measurement. The periodic cells are small, which can change what leaves and the damage. Such cells were tested against much larger ones with Ar, on a learned potential. Where either cell lost an atom off its top, both lost as many in about 70%. The counts of broken bonds differed by 28% of their mean. Bonds are judged by distance."], "members": [{"member": "a point 0.1 Å from the highest Hf atom", "note": "Its own record lists a doubt.", "r²SCAN": 1.59, "r²SCAN+rVV10": 1.66, "PBEsol": 1.42, "RPBE": 0.96}, {"member": "point 1 of an evenly scattered sequence", "note": "Its own record lists a doubt.", "r²SCAN": 0.13, "r²SCAN+rVV10": 0.1, "PBEsol": 0.1, "RPBE": 0.17}], "agreement": {"margin": 0.3, "all methods": {"on_each_member's_sign": {"agree": 1, "disagree": 0, "too_close_to_tell": 1}, "on_each_pair's_order": {"agree": 1, "disagree": 0}}, "r²SCAN+rVV10 against r²SCAN": {"on_each_member's_sign": {"agree": 1, "disagree": 0, "too_close_to_tell": 1}, "on_each_pair's_order": {"agree": 1, "disagree": 0}, "mean_difference": 0.02, "mean_absolute_difference_as_percent_of_the_mean_size": 5.8, "mean_absolute_difference_in_changes_between_members_as_percent_of_their_mean_size": 6.8}, "PBEsol against r²SCAN": {"on_each_member's_sign": {"agree": 1, "disagree": 0, "too_close_to_tell": 1}, "on_each_pair's_order": {"agree": 1, "disagree": 0}, "mean_difference": -0.1, "mean_absolute_difference_as_percent_of_the_mean_size": 11.6, "mean_absolute_difference_in_changes_between_members_as_percent_of_their_mean_size": 9.6}, "RPBE against r²SCAN": {"on_each_member's_sign": {"agree": 1, "disagree": 0, "too_close_to_tell": 1}, "on_each_pair's_order": {"agree": 1, "disagree": 0}, "mean_difference": -0.295, "mean_absolute_difference_as_percent_of_the_mean_size": 39.0, "mean_absolute_difference_in_changes_between_members_as_percent_of_their_mean_size": 45.9}}}]}